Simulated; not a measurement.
{"title": "Ordered monolayers of R–SO₃H (R = octadecyl) on bare RuAl(110)", "method": "Plane-wave PAW DFT in VASP 6.6.1, at 0 K with no vibrations. rev-vdW-DF2 relaxed the structures, and r²SCAN+rVV10, optB88-vdW and BEEF-vdW are single points on those. The three vdW-DFs use VASP's recommended PAW datasets at 500 eV, and r²SCAN+rVV10 harder ones at 600 eV. The single points have real-space projectors, a dipole correction and on a metal a finer mesh of k-points than the relaxations. Smearing is Gaussian, of 0.15 eV on a metal and otherwise 0.03, and energies are extrapolated to none. At each density, rigid molecules with extended chains were packed from random starts, the learned potential PET-MAD-S with D3 relaxed and varied the best of those, and DFT relaxed the lowest few. The free molecule is the lowest of up to four conformers, with its chain extended.", "known_errors": "This kind of calculation missed our marks against measured monolayers, each of which was compared at its measured density, or else at the one with the lowest energy per molecule. For 33 layers the change of work function was off by 0.5 to 0.6 eV (69 to 87%, by the functional), mostly too negative, which is about as poor as guessing one value. Only 8 of those were measured from a clean face, and there rev-vdW-DF2 was off by 0.4 eV (56%). The tilts of 22 were off by 23° (109%), mostly too large. The thicknesses of 13 were off by 18%, and the densities of 18 by 19%, both mostly too small. The energies are unchecked. A second, harder search of 55 random layers found a packing over 0.1 eV lower for 3 of them, by up to 0.3 eV (16%). It moved their changes of work function, which depend strongly on the packing, by about 0.14 eV (12%) on average, and by up to 1.6 eV. Finer k-points moved 16 layers' energies by at most 0.02 eV (0.3% on average). The layer is a perfect crystal with at most three molecules in its cell, on a flat face. So small a cell can space the heads unevenly, which overstates a layer's crowding. A real layer has disordered chains, domains and pinholes, and may rebuild the face, as thiolates do on Cu, Ag and Au by binding adatoms. The search started from the stated form of the head, with acidic protons free to move, so another form may be lower. No barrier to forming the layer, or to its falling apart, was calculated. The energies leave out the entropy that a gas loses on binding, and any solvent, so they don't by themselves say which density forms. ", "face": {"name": "bare RuAl(110)", "made": "The slab was cut from the bulk crystal, with 4 atomic layers. The lowest 2 are held at the bulk's places. It keeps the lattice constants of r²SCAN+rVV10, and was relaxed again in each layer's own cell.", "caveat": "In r²SCAN+rVV10 this slab is slightly lower with weak magnetic moments, which may be an artefact of the functional."}, "molecule": {"formula": "C₁₈H₃₈O₃S", "smiles": "OS(=O)(=O)CCCCCCCCCCCCCCCCCC", "R": "octadecyl"}, "equation": "R–SO₃H → RSO₃* + ½ H₂", "notation": "* marks what is on the face, and a negative energy is downhill from the clean face and the gas. A tilt is from the face's normal, and the thickness runs from the clean face's highest atom to each molecule's highest, both other than H, and is averaged over the cell's molecules. The change of work function is that of the vacuum level over the face, against that under the slab.", "layers": [{"molecules_per_nm²": 3.99, "area_per_molecule_Å²": 25.1, "molecules_in_the_cell": 1, "k_points": "9×9", "energy_of_the_equation_per_molecule_eV": {"rev-vdW-DF2": -3.08, "r²SCAN+rVV10": -3.22, "optB88-vdW": -3.82, "BEEF-vdW": -2.3}, "energy_per_area_in_rev-vdW-DF2_eV_per_nm²": -12.3, "change_of_work_function_eV": {"rev-vdW-DF2": 0.18, "r²SCAN+rVV10": 0.27, "optB88-vdW": 0.24, "BEEF-vdW": 0.35}, "work_function_of_the_clean_slab_eV": {"rev-vdW-DF2": 4.98, "r²SCAN+rVV10": 4.81, "optB88-vdW": 4.92, "BEEF-vdW": 4.91}, "tilt_of_each_tail_degrees": [46], "thickness_Å": 19.1, "gauche_bonds_within_the_cell's_tails": 0, "each_molecule's_bonds_to_the_face_Å": ["O–Ru 2.13, O–Ru 2.14"], "packings_relaxed_with_the_potential": 80, "DFT's_other_packings_above_it_eV_per_molecule": [0.02, 0.18]}, {"molecules_per_nm²": 3.19, "area_per_molecule_Å²": 31.3, "molecules_in_the_cell": 2, "k_points": "4×8", "energy_of_the_equation_per_molecule_eV": {"rev-vdW-DF2": -3.06, "r²SCAN+rVV10": -3.18, "optB88-vdW": -3.78, "BEEF-vdW": -2.43}, "energy_per_area_in_rev-vdW-DF2_eV_per_nm²": -9.8, "change_of_work_function_eV": {"rev-vdW-DF2": -0.96, "r²SCAN+rVV10": -0.97, "optB88-vdW": -0.93, "BEEF-vdW": -0.84}, "work_function_of_the_clean_slab_eV": {"rev-vdW-DF2": 4.96, "r²SCAN+rVV10": 4.82, "optB88-vdW": 4.92, "BEEF-vdW": 4.91}, "tilt_of_each_tail_degrees": [57, 56], "thickness_Å": 16.1, "gauche_bonds_within_the_cell's_tails": 0, "each_molecule's_bonds_to_the_face_Å": ["O–Al 2.00, O–Al 2.00, O–Ru 2.32", "O–Ru 2.16, O–Ru 2.17"], "packings_relaxed_with_the_potential": 80, "DFT's_other_packings_above_it_eV_per_molecule": [0.08, 0.13]}], "between_the_densities": {"molecules_per_nm²_with_the_lowest_energy_per_molecule": {"rev-vdW-DF2": 3.99, "r²SCAN+rVV10": 3.99, "optB88-vdW": 3.99, "BEEF-vdW": 3.19}, "one_density_is_within_0.05_eV_of_the_lowest_in_every_method": true, "energy_of_each_added_molecule_eV": {"from 3.19 to 3.99 per nm²": {"rev-vdW-DF2": -3.1, "r²SCAN+rVV10": -3.4, "optB88-vdW": -4.0, "BEEF-vdW": -1.8}}, "note": "An added molecule's energy is a small difference between two layers, which magnifies their errors several times."}, "structure_of_one_layer": {"molecules_per_nm²": 3.99, "cell_Å": [[-2.977, 4.21, 0.0], [-2.977, -4.21, 0.0], [0.0, 0.0, 54.0]], "atoms_Å": ["Ru -2.98 2.10 1.00 held", "Al -4.47 0.00 1.00 held", "Ru 0.00 0.00 3.10 held", "Al -1.49 -2.10 3.10 held", "Ru -2.97 -2.10 5.21", "Al -1.48 0.00 5.23", "Ru -3.03 0.01 7.37", "Al -1.47 2.05 7.27", "Ru -2.98 -2.10 1.00 held", "Al -1.49 0.00 1.00 held", "Ru -2.98 0.00 3.10 held", "Al -1.49 2.10 3.10 held", "Ru -2.98 2.10 5.21", "Al -4.48 -0.00 5.23", "Ru -2.92 -4.21 7.40", "Al -1.50 -2.04 7.28", "O -3.23 0.23 9.47", "S -4.43 -0.01 10.35", "O -4.51 0.97 11.41", "O -5.70 -0.07 9.53", "C -4.16 -1.62 11.06", "C -4.90 -1.85 12.38", "C -4.58 -3.26 12.89", "C -5.34 -3.63 14.16", "C -4.99 -5.04 14.65", "C -5.74 -5.45 15.91", "C -5.40 -6.86 16.39", "C -6.14 -7.28 17.65", "C -5.80 -8.69 18.12", "C -6.54 -9.10 19.39", "C -6.20 -10.52 19.86", "C -6.94 -10.93 21.13", "C -6.60 -12.34 21.61", "C -7.34 -12.75 22.88", "C -6.99 -14.15 23.36", "C -7.73 -14.57 24.63", "C -7.36 -15.96 25.12", "C -8.09 -16.37 26.40", "H -3.07 -1.68 11.19", "H -4.45 -2.36 10.29", "H -5.98 -1.74 12.23", "H -4.57 -1.10 13.12", "H -3.49 -3.35 13.06", "H -4.82 -4.00 12.09", "H -5.10 -2.90 14.96", "H -6.42 -3.55 13.98", "H -5.21 -5.77 13.84", "H -3.90 -5.11 14.83", "H -5.52 -4.73 16.72", "H -6.83 -5.38 15.74", "H -4.31 -6.93 16.56", "H -5.62 -7.58 15.57", "H -7.23 -7.20 17.48", "H -5.92 -6.56 18.46", "H -4.71 -8.76 18.29", "H -6.03 -9.41 17.31", "H -6.31 -8.38 20.20", "H -7.63 -9.03 19.22", "H -5.10 -10.59 20.03", "H -6.42 -11.24 19.05", "H -6.71 -10.21 21.94", "H -8.03 -10.85 20.96", "H -5.50 -12.41 21.78", "H -6.82 -13.06 20.80", "H -7.13 -12.02 23.68", "H -8.43 -12.68 22.69", "H -5.90 -14.21 23.55", "H -7.20 -14.88 22.56", "H -8.83 -14.52 24.45", "H -7.53 -13.83 25.44", "H -7.56 -16.70 24.32", "H -6.26 -16.00 25.30", "H -9.18 -16.32 26.26", "H -7.84 -15.70 27.24", "H -7.84 -17.40 26.70"]}, "run_times": ["rev-vdW-DF2 relaxation of a molecule in VASP, with the learned potential PET-MAD-S choosing the steps, 3 runs (60 atoms): 833 to 1,070 s each on 32 vCPUs (AMD EPYC).", "single points of a molecule in VASP, in rev-vdW-DF2, optB88-vdW, BEEF-vdW (60 atoms): 626 s on 32 vCPUs (AMD EPYC).", "single points of a molecule in VASP, in r²SCAN+rVV10 (60 atoms): 760 s on 32 vCPUs (AMD EPYC).", "rev-vdW-DF2 relaxation of a molecule in VASP, with the learned potential PET-MAD-S choosing the steps (2 atoms): 160 s on 8 vCPUs (AMD EPYC).", "single points of a molecule in VASP, in rev-vdW-DF2, optB88-vdW, BEEF-vdW (2 atoms): 206 s on 8 vCPUs (AMD EPYC).", "single points of a molecule in VASP, in r²SCAN+rVV10 (2 atoms): 183 s on 8 vCPUs (AMD EPYC).", "search over packings with the learned potential PET-MAD-S and D3 (75 atoms): 250 s on 16 vCPUs (Intel Xeon).", "rev-vdW-DF2 relaxation in VASP, with the learned potential PET-MAD-S choosing the steps, 6 runs (75 to 158 atoms): 1,662 to 8,806 s each on 32 vCPUs (AMD EPYC, Intel Xeon).", "rev-vdW-DF2 relaxation in VASP, with the learned potential PET-MAD-S choosing the steps, 6 runs (16 to 40 atoms): 628 to 2,729 s each on 16 vCPUs (AMD EPYC, Intel Xeon).", "single points in VASP, in rev-vdW-DF2, optB88-vdW, BEEF-vdW, 4 runs (75 to 158 atoms): 2,968 to 9,301 s each on 32 vCPUs (AMD EPYC).", "single points in VASP, in rev-vdW-DF2, optB88-vdW, BEEF-vdW, 4 runs (16 to 40 atoms): 1,314 to 4,215 s each on 16 vCPUs (AMD EPYC, Intel Xeon).", "single points in VASP, in r²SCAN+rVV10, 4 runs (16 to 158 atoms): 2,789 to 12,751 s each on 32 vCPUs (AMD EPYC, Intel Xeon).", "single points in VASP, in rev-vdW-DF2, with spin, 2 runs (75 to 158 atoms): 1,217 to 1,563 s each on 32 vCPUs (AMD EPYC, Intel Xeon).", "search over packings with the learned potential PET-MAD-S and D3 (158 atoms): 707 s on 32 vCPUs (Intel Xeon)."]}